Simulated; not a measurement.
{"property": "nucleation of a metal on a surface: a small cluster, flat against heaped", "metal": "Bi", "atoms": 4, "substrate": "Mo(110), with half a layer of O in threefold hollows (2×1)", "series": ["Bi clusters on Mo(110), with half a layer of O in threefold hollows (2×1), by the number of atoms", "Clusters of 4 atoms on Mo(110), with half a layer of O in threefold hollows (2×1), by the metal", "Clusters of 4 Bi atoms, by the substrate"], "slab": "The slab was cut from the bulk crystal, with 4 atomic layers. The lowest 2 are held at the bulk's places. Its cell has 72 atoms. The pattern of O is borrowed from W(110).", "method": "Plane-wave PAW DFT, with a dipole correction, a 3×3 k-mesh and 0.15 eV of Gaussian smearing, from which the energies are extrapolated to none. r²SCAN+rVV10 (cutoff 570 eV) chose the structures. RPBE (510 eV) and PBEsol (510 eV) relaxed those again wherever they give a value, with no wider search. All are on r²SCAN+rVV10's lattice. In the DFT code each final energy had a search for lower electronic states with collinear spins, which doesn't try every magnetic order. There is no spin–orbit, zero-point or thermal term, and no vibrations were calculated. The free atom is in each method's lowest state, which needn't be the real atom's.", "search": "The learned potentials PET-MAD-S v1.6.0 and PET-OMat-S v1.0.0 (with D3) and a third one relaxed 450 random, grown and altered starts, and any that split or came within 4.3 Å of its periodic image was dropped. r²SCAN+rVV10 at 450 eV on a 2×2 k-mesh shifted off Γ began to relax 22 of their low structures, and went on with 7, of which 3 had the full settings. A potential also chose some of the relaxations' steps, but every structure here ends on DFT's own forces (at most 0.06 eV/Å, or 0.08 in the other relaxed methods).", "definitions": "A cluster is heaped if an atom sits on top of others, or stands over 1.2 Å above one and clearly further from the slab, so an upright one counts. Any other is called flat, and can be tilted, puckered or even three-dimensional. Either may be a saddle. One under which a bond of the slab has parted counts apart, as reacted. Reactions, alloying and defects weren't searched for. But for their difference, the energies are of the lower of flat and heaped, and a positive binding is a gain.", "known_errors": "This method missed our own marks against measurements. In r²SCAN+rVV10, dimers' binding on metals had a median error of 47% (0.09 eV; always guessing the measured median gives 34%), too strong in 6 of 14, with the right sign in 10 of 11 changes over 0.1 eV. Lone atoms' binding, nearly all on metals, had a median error of 26% (0.53 eV; always guessing the measured median gives 15%), too strong in 21 of 26, with the right sign in 48 of 62 changes over 0.1 eV. Whether the flat cluster of six is the lower gave the observed wetting in 50 of 59 pairs, and wrongly said 'wets' in 9 and 'does not wet' in 0, while guessing that metals alone are wetted gets 50. No nitride, silica or passivated face was among these. A search of twice the effort from another seed, on 25 random pairs of this sort, ended over 0.1 eV lower for 8 of 129 structures and as much higher for 1 (by at most 1.2 eV, or 11% of that one's binding against free atoms). It found 6 forms that the first hadn't, and missed 3. With a denser mesh (and a metal one layer thicker) or a wider sheet, the binding per atom of 12 clusters of four against free atoms moved by at most 0.09 eV (2%). Heaped less flat moved by at most 0.11 eV (10% of its mean size), but for one case whose new search missed the lowest heap, by 2.0 eV.", "doubts": ["Some of these results are doubtful; see the notes after them."], "note": "Its flat form's atoms differ in height by 1.1 Å, so that form isn't a level layer.", "energies_eV": {"heaped less flat, for the whole cluster (positive if flat is lower)": {"r²SCAN+rVV10": 0.93, "RPBE": 0.29, "PBEsol": 0.9}, "binding per atom, against lone adatoms": {"r²SCAN+rVV10": -0.16, "RPBE": -0.14, "PBEsol": -0.19}, "binding of the last atom, against a lone adatom": {"r²SCAN+rVV10": -0.48, "RPBE": -0.4, "PBEsol": -0.69}, "binding per atom, against free atoms": {"r²SCAN+rVV10": 2.76, "RPBE": 2.11, "PBEsol": 3.08}, "binding against two clusters, of 2 and 2 atoms": {"r²SCAN+rVV10": -0.51, "RPBE": -0.47, "PBEsol": -0.7}}, "agreement_on_the_sign": {"heaped less flat, for the whole cluster (positive if flat is lower)": "all 3 methods agree", "binding per atom, against lone adatoms": "all 3 methods agree"}, "structures_in_r²SCAN+rVV10": {"surface_cell_ang": [[10.89, 0.0], [-3.63, 10.27]], "flat": {"shape": "three-dimensional", "raised_atoms": 0, "distances_between_neighbours_ang": [3.03, 3.06, 3.12, 3.41], "each_atom's_nearest_in_the_slab_ang": ["Mo 2.95, Mo 3.08, O 3.12, Mo 3.16, O 3.25, O 3.35", "O 2.85, Mo 2.95", "O 2.20", "Mo 2.83, Mo 2.90, O 2.96, Mo 2.98, O 3.21, Mo 3.23"], "heights_over_the_clean_slab's_highest_atom_but_H_ang": [1.45, 1.63, 2.28, 1.18], "largest_move_of_a_slab_atom_but_H_ang": 0.18, "bader_charge_e": 0.52, "atoms'_Hirshfeld_moments_muB": [0.0, 0.0, 0.0, 0.0], "moment_of_the_cell_muB": 0.0, "work_function_eV": 4.12, "binding_within_the_cluster_lifted_off_and_frozen_eV": 4.77, "binding_of_that_frozen_cluster_to_the_slab_eV": 6.26, "distance_to_its_periodic_image_ang": 6.0, "atoms_from_its_middle_ang": ["Bi 1.08 2.52 -0.18", "Bi 2.37 -0.26 -0.01", "Bi -0.58 0.01 0.64", "Bi -2.87 -2.27 -0.45"], "nearest_slab_atoms_ang": ["O -0.81 -0.06 -1.55", "Mo -2.27 -0.86 -2.83", "O 4.74 -0.05 -1.59", "Mo -4.03 -3.62 -2.74", "Mo 3.18 -0.89 -2.77", "Mo 2.29 1.61 -2.71", "O -5.56 -2.70 -1.62", "Mo -1.35 -3.47 -2.72", "Mo -0.34 1.58 -2.75", "O 3.85 2.52 -1.62", "Mo 1.35 4.24 -2.81", "Mo -4.82 -1.02 -2.71", "O 0.14 -2.66 -1.60", "O -1.83 2.50 -1.64", "O 2.79 5.01 -1.60", "Mo 0.58 -1.00 -2.74"]}, "heaped": {"shape": "three-dimensional", "raised_atoms": 2, "distances_between_neighbours_ang": [2.99, 3.0, 3.02, 3.02, 3.03], "each_atom's_nearest_in_the_slab_ang": ["Mo 3.04, Mo 3.05, O 3.06, Mo 3.09, O 3.29, O 3.41", "Mo 2.95, O 3.01, Mo 3.13, O 3.29", "O 3.28", "O 3.33"], "heights_over_the_clean_slab's_highest_atom_but_H_ang": [1.45, 1.62, 3.1, 2.96], "largest_move_of_a_slab_atom_but_H_ang": 0.14, "bader_charge_e": 0.27, "atoms'_Hirshfeld_moments_muB": [0.0, 0.0, 0.0, 0.0], "moment_of_the_cell_muB": 0.0, "work_function_eV": 4.39, "binding_within_the_cluster_lifted_off_and_frozen_eV": 6.6, "binding_of_that_frozen_cluster_to_the_slab_eV": 3.5, "distance_to_its_periodic_image_ang": 6.6, "atoms_from_its_middle_ang": ["Bi -0.67 2.00 -0.83", "Bi 0.62 -2.07 -0.66", "Bi -1.40 -0.43 0.82", "Bi 1.46 0.50 0.68"], "nearest_slab_atoms_ang": ["Mo 1.64 -1.63 -3.39", "O -1.53 -3.42 -2.27", "Mo -1.88 0.83 -3.37", "Mo -0.18 3.52 -3.43", "O -3.36 1.78 -2.29", "Mo 0.74 0.94 -3.36", "Mo -0.95 -1.72 -3.34", "O -2.45 -0.83 -2.26", "O 3.16 -0.75 -2.27", "O 2.28 1.82 -2.27", "O 1.30 4.37 -2.28"]}}, "lone_adatom": {"binding_against_the_free_atom_eV": {"r²SCAN+rVV10": 2.92, "RPBE": 2.24, "PBEsol": 3.27}, "in_r²SCAN+rVV10": {"each_atom's_nearest_in_the_slab_ang": ["Mo 2.80, Mo 2.86, Mo 2.92, O 2.97"], "heights_over_the_clean_slab's_highest_atom_but_H_ang": [1.17], "largest_move_of_a_slab_atom_but_H_ang": 0.16, "bader_charge_e": 0.09, "atoms'_Hirshfeld_moments_muB": [0.0], "moment_of_the_cell_muB": 0.0, "work_function_eV": 4.92}}, "free_atom's_unpaired_electrons": {"r²SCAN+rVV10": 3.0, "RPBE": 3.0, "PBEsol": 3.0}, "clean_slab_in_r²SCAN+rVV10": {"work_function_eV": 5.16}, "other_runs": "Those of the lone adatom, the clean slab and the other references are in this pair's record of two atoms, and each smaller cluster's in its own.", "notes_on_the_results": {"doubts": ["With 4 Bi a learned potential gave a lower structure that came too near its periodic image, such as an endless chain, so a larger cell may hold a lower and longer shape."]}, "run_times": ["relaxations with a learned potential, and not DFT, 5 runs (76 atoms): 1 to 15 s each on one shared H100.", "search for a cluster's structures on the learned potential PET-MAD-S v1.6.0 (76 atoms): 354 s on 8 vCPUs (AMD EPYC).", "search for a cluster's structures on the learned potential PET-OMat-S v1.0.0 (76 atoms): 568 s on 8 vCPUs (Intel Xeon).", "r²SCAN+rVV10 points of a first look at a cluster, in the DFT code, 13 runs (76 atoms): 10 to 15 s each on one H100.", "r²SCAN+rVV10 points of a first look at a cluster (first steps chosen on PET-MAD-S v1.6.0, corrected to them), in the DFT code, 5 runs (76 atoms): 18 to 20 s each on one H100.", "r²SCAN+rVV10 points of a first look at a cluster (first steps chosen on PET-OMat-S v1.0.0, corrected to them), in the DFT code, 4 runs (76 atoms): 16 to 29 s each on one H100.", "r²SCAN+rVV10 points that relax a cluster (first steps chosen on PET-OMat-S v1.0.0, corrected to them), in the DFT code, 3 runs (76 atoms): 27 to 31 s each on one H100.", "r²SCAN+rVV10 points that relax a cluster, in the DFT code (76 atoms): 40 s on one H100.", "r²SCAN+rVV10 points that relax a cluster, with the search for lower states (first steps chosen on PET-MAD-S v1.6.0, corrected to them), in the DFT code (76 atoms): 55 s on one H100.", "r²SCAN+rVV10 points that relax a cluster, with the search for lower states, in the DFT code (76 atoms): 47 s on one H100.", "r²SCAN+rVV10 points that relax a cluster, with the search for lower states (first steps chosen on PET-OMat-S v1.0.0, corrected to them), in the DFT code (76 atoms): 73 s on one H100.", "RPBE points that relax a cluster, with the search for lower states (first steps chosen on PET-MAD-S v1.6.0, corrected to them), in the DFT code (76 atoms): 38 s on one H100.", "PBEsol points that relax a cluster, with the search for lower states (first steps chosen on PET-MAD-S v1.6.0, corrected to them), in the DFT code (76 atoms): 32 s on one H100.", "r²SCAN+rVV10 single points of a cluster lifted off its slab, with the search for lower states, in the DFT code, 2 runs (4 atoms): 11 to 14 s each on one H100.", "RPBE points that relax a cluster, with the search for lower states (first steps chosen on PET-OMat-S v1.0.0, corrected to them), in the DFT code (76 atoms): 47 s on one H100.", "PBEsol points that relax a cluster, with the search for lower states (first steps chosen on PET-OMat-S v1.0.0, corrected to them), in the DFT code (76 atoms): 41 s on one H100."]}